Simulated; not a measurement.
{"material": "Fm-3m CrN(100) on P-4m2 InGaAs₂(001) [zincblende (100)]", "family": "junctions of semiconductors and insulators", "design": {"substrate": "InGaAs2", "film": "CrN", "fit": 1}, "method": "One abrupt interface between two stoichiometric slabs in vacuum, at 0 K, with the film strained to the substrate. Indices are on the axes of each space group's standard setting. Each crystal was relaxed beforehand in r²SCAN+rVV10 in VASP. The learned potential PET-MAD ranked its faces and endings, and with D3 chose the arrangement, and but for magnetic metals and some other magnets set the film's thinning and inner displacements and each slab's far face, which DFT holds as they are. r²SCAN+rVV10 in our DFT code (PAW, 480 eV, dipole correction) relaxed up to 6 Å on each side of the interface, and the same atoms of each slab alone, for up to three pairs of endings. The values are those of the pair with the highest work of separation less the cost of its two cuts, which is the potential's less what the bare slabs gain in DFT. A further search with PET-MAD and D3 then tried InGaAs₂(001) with endings that keep alternate atoms of a plane, as on a chessboard. Its best pair of endings was relaxed in the same way, with its next if that was within 0.5 J/m², unless the potential put them over 1.5 J/m² behind the first search's best. They're ranked against single points of the first search's leading pair on that build, whose relaxed bare film they use where they share it. In that ranking the cuts' costs are from the bare slabs' DFT energies. Any lead of under 0.4 J/m² then counts as a tie, as does one against a further pair that rests on the cost of a slab whose two faces are unlike. Band edges are those of the unstrained bulk crystals in HSE06, plus any spin–orbit shift, lined up by the atoms' potentials in each slab's middle, and followed to the interface along any field there. The spin–orbit shifts of InGaAs₂ are from r²SCAN in VASP.", "check_against_measurements": {"summary": "The valence offsets were compared with published measurements on 103 pairs, whatever face was measured, and the conduction offsets on 40, many of them derived from measured gaps. They were 0.91 and 0.93 eV off (root mean square). Half of the valence offsets were within 0.38 eV, but 19 missed by over 1 eV, and the worst by 3.9 eV. Sorted afterwards, those with a face that is said to be made neutral by a partly filled plane, or with a warning of a field, did no better than predicting no change, and those with a gap of over 6 eV were about 1.2 eV off. The work and the dipole are unchecked. About a fifth of the library was added after this comparison: most of its magnets, ordered alloys and semimetals, every crystal of over 24 atoms, and those with Pr, Nd or a noble gas.", "properties": {"valence offset": {"bar": "missed, with a mean error in a change of 0.92 eV, against a bar of 0.35 and 1.76 for predicting no change", "least_change_taken_as_resolved": "0.95 eV"}, "conduction offset": {"bar": "missed, with a mean error in a change of 0.70 eV, against a bar of 0.35 and 1.42 for predicting no change", "least_change_taken_as_resolved": "0.95 eV"}}}, "known_limit": "Our DFT code often warns that a k-mesh, which is shifted off Γ, lacks the crystal's symmetry. For 107 bulk crystals with that warning, the HSE06 gaps were within 0.1 eV of VASP's. Its effect on the slabs is untested.", "warnings": ["Real CrN has another antiferromagnetic order than this one.", "HSE06 can miss a magnet's gap by over 1 eV. It makes those of iron(III)'s and chromium(III)'s oxides too wide, and those of manganese(II)'s compounds too narrow.", "Under this face, InGaAs₂'s ordered cell has planes with unlike shares of In and Ga, where a random alloy's are alike. So its bare levels and the values belong to this ordering and ending, and needn't be the alloy's.", "InGaAs₂ is a small ordered cell, which stands for a crystal whose mixed atoms are usually disordered. Its gap and band edges may differ from a random one's by a few tenths of an eV.", "Nothing tests how far the two crystals would react in time, or whether this interface could be grown. Other faces, endings or oxygen contents can give very different values."], "caution": "Some of these results are doubtful; see the notes after them.", "substrate": {"formula": "InGaAs2", "space_group": "P-4m2", "lattice_lengths_A": [4.129, 4.129, 5.929], "face": "(001)", "cells_in_the_ending": 2, "outer_planes_before_relaxing": "Ga, As₂ at 1.4 Å, In₂ at 3.0 Å", "on_the_relaxed_bare_face": "each element's outermost atom lies at a depth of 0.0 Å for Ga, 0.0 Å for As and 1.7 Å for In", "hse06_gap_eV": 0.56, "r2scan_rvv10_gap_without_spin_orbit_coupling_eV": 0.33, "spin_orbit_coupling_included": true, "bare_ionisation_energy_eV": 4.88, "bare_electron_affinity_eV": 4.33}, "film": {"formula": "CrN", "space_group": "Fm-3m", "lattice_lengths_A": [4.15, 4.15, 4.15], "face": "(100)", "cells_in_the_ending": 1, "outer_planes_before_relaxing": "Cr₂N₂, Cr₂N₂ at 2.1 Å", "on_the_relaxed_bare_face": "each element's outermost atom lies at a depth of 0.0 Å for N and 0.1 Å for Cr", "space_group_note": "The group is that without the spins. The cell was relaxed in a magnetic order of lower symmetry.", "note": "The lattice lengths are the unstrained crystal's, and the bare levels the strained film's.", "hse06_gap_eV": 1.6, "r2scan_rvv10_gap_without_spin_orbit_coupling_eV": 0.29, "spin_orbit_coupling_included": false, "bare_ionisation_energy_eV": 4.88, "bare_electron_affinity_eV": 3.28}, "fit": "2 cells of CrN(100) on 2 of InGaAs₂(001), with [011] along [110], in 34.1 Å² and 120 atoms; the film is strained by +1.3% and −2.2% in the plane and +0.5% along its normal", "values": {"valence_offset_eV": -0.67, "conduction_offset_eV": 0.37, "work_of_separation_J_per_m2": null, "shortest_distance_across_A": 1.98, "interface_dipole_eV": null, "alignment": "straddling (type I), with the lower conduction edge in InGaAs₂ and the higher valence edge in InGaAs₂"}, "standard_errors": {"work_of_separation_J_per_m2": null, "valence_offset_eV": 0.14, "conduction_offset_eV": 0.14, "interface_dipole_eV": null, "shortest_distance_across_A": 0.13}, "definitions": {"valence_offset_eV": "The film's valence edge less the substrate's.", "conduction_offset_eV": "The film's conduction edge less the substrate's.", "work_of_separation_J_per_m2": "The energy to part the interface into two relaxed slabs, with the film still strained.", "shortest_distance_across_A": "The shortest distance between an atom of the substrate and one of the film.", "interface_dipole_eV": "How far joining raises the film's levels against the substrate's, from where a common vacuum level puts them.", "standard_errors": "Rough allowances for tied endings, a field in a slab, charge in r²SCAN's bands or a semimetal's gap on the k-mesh. They aren't statistical, and leave out the method's own error."}, "search": ["InGaAs₂(001) is made neutral by a partly filled outer plane, and ends, before relaxing and in 2 cells of its face, in Ga, As₂ at 1.4 Å, In₂ at 3.0 Å", "CrN ends, before relaxing and in one cell of its face, in Cr₂N₂, Cr₂N₂ at 2.1 Å", "InGaAs₂'s indices are on its ordered cell's axes, and its (001) is the (100) face of its parent zincblende", "the potential has no spin, and was given Al in place of Cr", "in the search, magnetic CrN kept its bulk's structure throughout"], "other_endings": null, "bonding": "shortest distance across 1.98 Å (N–Ga, the film's atom first); contacts within 1.17 times their covalent radii and 0.7 Å of both atoms' shortest: N–Ga 2.9 per nm² at 1.98 Å, Cr–As 5.9 per nm² at 2.66 Å", "magnetism": ["bulk CrN is antiferromagnetic, with 2.8 µB on Cr, which came lowest from 3 collinear starts in VASP's r²SCAN before it was relaxed, by 23 meV for each magnetic atom; longer and non-collinear orders weren't tried, and the real crystal's may differ", "in our DFT code's spheres, which differ from VASP's, its magnetic atoms nearest the interface have 2.3 µB on Cr, against 2.3 µB on Cr at the bare face; inside the slab they have 2.3 to 2.4 µB on Cr", "CrN's cells are counted as magnetic ones, and its slab's moments needn't cancel", "with spins started as in the bulk, the joined cell has 0.0 µB, and its parts 0.0"], "moments_of_the_structures_atoms_bohr_magnetons": [0.0, -0.0, 0.0, 0.0, -0.0, 0.0, 0.0, 0.0, 0.0, 0.0, 0.0, 0.0, -0.0, 0.0, -0.0, -0.0, 0.0, 0.0, -0.0, 0.0, -0.0, 0.0, -0.0, -0.0, 0.0, -0.0, 0.0, 0.0, -0.0, 0.02, -0.02, -0.0, 2.4, -0.0, -2.4, 0.0, 2.34, 0.04, -2.34, -0.04, 2.36, -0.0, -2.36, 0.0, 2.35, -0.0, -2.35, 0.0, 2.36, 0.0, -2.36, -0.0, 2.35, 0.0, -2.35, 0.0, 2.36, 0.0, -2.36, -0.0, 2.33, 0.0, -2.34, -0.0, 2.34, 0.0, -2.35, -0.0, 2.27, -0.01, -2.26, 0.03, 2.27, 0.0, -2.34, -0.0, 2.4, -0.0, -2.4, 0.0, 2.34, 0.04, -2.34, -0.04, 2.36, -0.0, -2.36, 0.0, 2.35, -0.0, -2.35, 0.0, 2.35, 0.0, -2.36, -0.0, 2.35, -0.0, -2.35, -0.0, 2.36, 0.0, -2.36, 0.0, 2.34, 0.0, -2.36, -0.0, 2.35, -0.01, -2.34, -0.0, 2.32, -0.04, -2.29, 0.01, 2.33, 0.01, -2.28, -0.0], "structure": {"cell_A": [[4.129, 4.129, 0.0], [-4.129, 4.129, 0.0], [0.0, 0.0, 60.48]], "symbols": "Ga As As In In As As Ga Ga As As In In As As Ga Ga As As In In As As Ga Ga As As In In As As Ga Cr N Cr N Cr N Cr N Cr N Cr N Cr N Cr N Cr N Cr N Cr N Cr N Cr N Cr N Cr N Cr N Cr N Cr N Cr N Cr N Cr N Cr N Cr N Cr N Cr N Cr N Cr N Cr N Cr N Cr N Cr N Cr N Cr N Cr N Cr N Cr N Cr N Cr N Cr N Cr N Cr N Cr N Cr N Cr N", "substrate_atoms": 32, "positions_from_the_learned_potential_A": [[-2.06, 6.19, 7.87], [2.06, 4.36, 7.91], [-2.07, 3.89, 7.91], [-0.0, 8.25, 9.59], [-0.0, 4.12, 9.6], [0.0, 6.19, 11.22], [-0.0, 2.06, 11.22], [2.06, 2.06, 12.57], [-2.06, 2.06, 12.57], [2.06, 4.13, 13.93], [-2.06, 4.13, 13.93], [0.0, 0.0, 15.53], [0.0, 4.13, 15.53], [0.0, 6.19, 17.13], [0.0, 2.06, 17.13], [2.06, 2.06, 18.5], [-2.06, 2.06, 18.5], [2.06, 4.13, 19.86], [-2.06, 4.13, 19.86], [0.0, 0.0, 21.46], [0.0, 4.13, 21.46], [0.0, 6.19, 23.06], [0.0, 2.06, 23.06], [2.06, 2.06, 24.43], [-2.06, 2.06, 24.43], [2.07, 4.13, 25.78], [-2.06, 4.13, 25.78], [-4.12, 4.13, 27.39], [0.01, 4.13, 27.39], [-0.24, 6.19, 29.01], [0.22, 2.06, 29.02], [2.06, 6.19, 29.57], [-2.8, 4.87, 52.61], [-0.73, 4.87, 52.61], [-0.73, 2.8, 52.61], [1.33, 2.8, 52.61], [-0.66, 4.79, 50.52], [-0.66, 2.73, 50.52], [1.41, 2.73, 50.52], [-2.72, 4.79, 50.52], [-0.58, 2.65, 48.44], [1.48, 2.65, 48.44], [-2.65, 4.72, 48.44], [-0.58, 4.72, 48.44], [1.56, 2.58, 46.36], [-2.57, 4.64, 46.36], [-0.51, 4.64, 46.36], [-0.51, 2.58, 46.36], [-2.5, 4.57, 44.27], [-0.43, 4.57, 44.27], [-0.43, 2.5, 44.27], [1.63, 2.5, 44.27], [-0.36, 4.49, 42.19], [-0.36, 2.43, 42.19], [1.71, 2.43, 42.19], [-2.42, 4.49, 42.19], [-0.28, 2.35, 40.11], [1.78, 2.35, 40.11], [-2.35, 4.42, 40.11], [-0.28, 4.42, 40.11], [1.86, 2.28, 38.02], [-2.27, 4.34, 38.02], [-0.21, 4.34, 38.02], [-0.21, 2.28, 38.02], [-2.2, 4.27, 35.94], [-0.13, 4.27, 35.94], [-0.13, 2.2, 35.94], [1.93, 2.2, 35.94], [-0.06, 4.19, 33.86], [-0.06, 2.13, 33.86], [2.0, 2.13, 33.86], [-2.12, 4.19, 33.86], [2.08, 4.12, 31.78], [-2.05, 6.18, 31.78], [0.02, 6.18, 31.78], [0.02, 4.12, 31.78], [-0.73, 6.93, 52.61], [-2.8, 2.8, 52.61], [1.33, 4.87, 52.61], [-0.73, 0.74, 52.61], [-2.72, 2.73, 50.52], [1.41, 4.79, 50.52], [-0.66, 0.66, 50.52], [-0.66, 6.86, 50.52], [1.48, 4.72, 48.44], [-0.58, 0.59, 48.44], [-0.58, 6.78, 48.44], [-2.65, 2.65, 48.44], [-0.51, 0.51, 46.36], [-0.51, 6.71, 46.36], [-2.57, 2.58, 46.36], [1.56, 4.64, 46.36], [-0.43, 6.63, 44.27], [-2.5, 2.5, 44.27], [1.63, 4.57, 44.27], [-0.43, 0.44, 44.27], [-2.42, 2.43, 42.19], [1.71, 4.49, 42.19], [-0.36, 0.36, 42.19], [-0.36, 6.56, 42.19], [1.78, 4.42, 40.11], [-0.28, 0.29, 40.11], [-0.28, 6.48, 40.11], [-2.35, 2.35, 40.11], [-0.21, 0.21, 38.02], [-0.21, 6.41, 38.02], [-2.27, 2.28, 38.02], [1.86, 4.34, 38.02], [-0.13, 6.33, 35.94], [-2.2, 2.2, 35.94], [1.93, 4.27, 35.94], [-0.13, 0.14, 35.94], [-2.12, 2.13, 33.86], [2.0, 4.19, 33.86], [-0.06, 0.06, 33.86], [-0.06, 6.26, 33.86], [0.02, 2.05, 31.78], [-4.11, 4.12, 31.78], [-2.05, 4.12, 31.78], [-2.05, 2.05, 31.78]], "relaxed_positions_A": [[-2.06, 6.19, 7.87], [2.06, 4.36, 7.91], [-2.07, 3.89, 7.91], [-0.0, 8.25, 9.59], [-0.0, 4.12, 9.6], [0.0, 6.19, 11.22], [-0.0, 2.06, 11.22], [2.06, 2.06, 12.57], [-2.06, 2.06, 12.57], [2.06, 4.13, 13.93], [-2.06, 4.13, 13.93], [0.0, 0.0, 15.53], [0.0, 4.13, 15.53], [0.0, 6.19, 17.13], [0.0, 2.06, 17.13], [2.06, 2.06, 18.5], [-2.06, 2.06, 18.5], [2.06, 4.13, 19.86], [-2.06, 4.13, 19.86], [0.0, 0.0, 21.46], [0.0, 4.13, 21.46], [0.0, 6.19, 23.06], [0.0, 2.06, 23.06], [2.06, 2.06, 24.43], [-2.06, 2.06, 24.43], [2.07, 4.14, 25.79], [-2.06, 4.12, 25.79], [-4.13, 4.14, 27.4], [0.0, 4.13, 27.4], [-0.23, 6.2, 29.02], [0.22, 2.07, 29.02], [2.06, 6.21, 29.65], [-2.8, 4.86, 52.52], [-0.73, 4.86, 52.52], [-0.73, 2.8, 52.52], [1.33, 2.8, 52.52], [-0.66, 4.79, 50.44], [-0.66, 2.72, 50.44], [1.41, 2.72, 50.44], [-2.72, 4.79, 50.44], [-0.58, 2.65, 48.36], [1.48, 2.65, 48.36], [-2.65, 4.71, 48.36], [-0.58, 4.71, 48.36], [1.56, 2.57, 46.28], [-2.57, 4.64, 46.28], [-0.51, 4.64, 46.28], [-0.51, 2.57, 46.28], [-2.5, 4.56, 44.19], [-0.43, 4.56, 44.19], [-0.43, 2.5, 44.19], [1.63, 2.5, 44.19], [-0.36, 4.49, 42.11], [-0.36, 2.42, 42.11], [1.71, 2.42, 42.11], [-2.42, 4.49, 42.11], [-0.28, 2.35, 40.03], [1.78, 2.35, 40.03], [-2.35, 4.41, 40.03], [-0.28, 4.41, 40.03], [1.85, 2.27, 37.94], [-2.27, 4.34, 37.94], [-0.21, 4.34, 37.94], [-0.21, 2.27, 37.94], [-2.2, 4.26, 35.89], [-0.13, 4.26, 35.89], [-0.14, 2.2, 35.86], [1.93, 2.2, 35.9], [-0.05, 4.18, 33.78], [-0.07, 2.12, 33.78], [2.01, 2.11, 33.83], [-2.13, 4.19, 33.78], [2.09, 4.06, 31.82], [-2.05, 6.18, 31.83], [-0.05, 6.2, 31.68], [0.02, 4.12, 31.78], [-0.73, 6.93, 52.52], [-2.8, 2.8, 52.52], [1.33, 4.86, 52.52], [-0.73, 0.73, 52.52], [-2.72, 2.72, 50.44], [1.41, 4.79, 50.44], [-0.66, 0.66, 50.44], [-0.66, 6.85, 50.44], [1.48, 4.71, 48.36], [-0.58, 0.58, 48.36], [-0.58, 6.78, 48.36], [-2.65, 2.65, 48.36], [-0.51, 0.51, 46.28], [-0.51, 6.7, 46.28], [-2.57, 2.57, 46.28], [1.56, 4.64, 46.28], [-0.43, 6.63, 44.19], [-2.5, 2.5, 44.19], [1.63, 4.56, 44.19], [-0.43, 0.43, 44.19], [-2.42, 2.42, 42.11], [1.71, 4.49, 42.11], [-0.36, 0.36, 42.11], [-0.36, 6.55, 42.11], [1.78, 4.41, 40.03], [-0.28, 0.28, 40.03], [-0.28, 6.48, 40.03], [-2.35, 2.35, 40.03], [-0.21, 0.21, 37.94], [-0.21, 6.4, 37.94], [-2.27, 2.27, 37.94], [1.85, 4.34, 37.94], [-0.14, 6.33, 35.86], [-2.2, 2.2, 35.85], [1.93, 4.26, 35.89], [-0.13, 0.14, 35.89], [-2.12, 2.12, 33.78], [2.0, 4.21, 33.77], [-0.05, 0.06, 33.79], [-0.06, 6.25, 33.79], [0.07, 2.04, 31.68], [-4.11, 4.12, 31.77], [-2.06, 4.17, 31.8], [-2.06, 2.05, 31.63]], "largest_force_eV_per_A": 0.054}, "notes_on_the_results": {"warnings": ["InGaAs₂'s bare levels, and so the dipole, are those of its partly filled plane, and may be far from a real surface's. So may the line-up, where the crystals hardly bond.", "Alone, the slab of InGaAs₂ has rearranged, moving an atom of Ga by 1.2 Å, much as in the joined cell. Its bare levels are that slab's, and the work is measured against it.", "Another arrangement ties with the reported one, so its values could have come first."], "why_null": "Values of other_endings, work_of_separation_J_per_m2 and interface_dipole_eV that aren't known to be sound are left out."}, "run_times": ["structure search with the learned potential PET-MAD and D3 (120 atoms): 182 s on 16 vCPUs (AMD EPYC).", "r²SCAN+rVV10 potentials and edges of a bulk crystal in our DFT code, 2 runs (4 atoms): 5 to 6 s each on 16 vCPUs (AMD EPYC).", "HSE06 band edges of a bulk crystal in our DFT code, 2 runs (4 atoms): 7 to 26 s each on 16 vCPUs (AMD EPYC, Intel Xeon).", "r²SCAN+rVV10 relaxation of a slab in our DFT code, 5 runs (32 to 120 atoms): 53 to 2,178 s each on 16 vCPUs (AMD EPYC, Intel Xeon).", "r²SCAN+rVV10 single point of a slab in our DFT code, 5 runs (32 to 120 atoms): 25 to 353 s each on 16 vCPUs (AMD EPYC, Intel Xeon).", "structure search with the learned potential PET-MAD and D3 (120 atoms): 216 s on 16 vCPUs (AMD EPYC).", "r²SCAN+rVV10 single point of a slab, with spin, in our DFT code, 3 runs (120 atoms): 465 to 846 s each on 16 vCPUs (Intel Xeon).", "r²SCAN+rVV10 single point of a slab in our DFT code, 3 runs (32 atoms): 51 to 153 s each on 8 vCPUs (AMD EPYC, Intel Xeon).", "r²SCAN+rVV10 single point of a slab, with spin, in our DFT code (88 atoms): 143 s on 8 vCPUs (Intel Xeon).", "potentials and band edges of a bulk crystal in our DFT code, in r²SCAN+rVV10, 2 runs (4 atoms): 4 to 6 s each on 16 vCPUs (AMD EPYC, Intel Xeon).", "r²SCAN+rVV10 relaxation of a slab in our DFT code, 2 runs (120 atoms): 1,278 to 2,460 s each on 32 vCPUs (AMD EPYC, Intel Xeon).", "r²SCAN+rVV10 relaxation of a slab in our DFT code, 2 runs (32 atoms): 84 to 301 s each on 8 vCPUs (AMD EPYC, Intel Xeon).", "energies of bare slabs, with their faces cut and relaxed, in the learned potential PET-MAD with D3, 2 runs (32 atoms): 26 to 32 s each on 4 vCPUs (AMD EPYC).", "HSE06 band edges of InGaAs₂, at listed points and over the zone, in our DFT code (4 atoms): 11 s on 16 vCPUs (Intel Xeon).", "HSE06 band edges of CrN, at listed points and over the zone, in our DFT code (4 atoms): 9 s on 16 vCPUs (AMD EPYC)."]}